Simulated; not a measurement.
{"material": "P2₁/m Zn₃Mo₂O₉(10-2) on C2/c ZnSiO₃(110)", "family": "junctions of semiconductors and insulators", "design": {"substrate": "ZnSiO3", "film": "Zn3Mo2O9", "fit": 1}, "method": "One abrupt interface between two stoichiometric slabs in vacuum, at 0 K, with the film strained to the substrate. Indices are on the axes of each space group's standard setting. Each crystal was relaxed beforehand in r²SCAN+rVV10 in VASP. The learned potential PET-MAD ranked its faces and endings, and with D3 chose the arrangement, and but for magnetic metals and some other magnets set the film's thinning and inner displacements and each slab's far face, which DFT holds as they are. r²SCAN+rVV10 in our DFT code (PAW, 480 eV, dipole correction) relaxed up to 6 Å on each side of the interface, and the same atoms of each slab alone, for up to three pairs of endings. The values are those of the pair with the highest work of separation less the cost of its two cuts, which is the potential's less what the bare slabs gain in DFT. Band edges are those of the unstrained bulk crystals in HSE06, plus any spin–orbit shift from r²SCAN in VASP, lined up by the atoms' potentials in each slab's middle, and followed to the interface along any field there.", "check_against_measurements": {"summary": "The valence offsets were compared with published measurements on 103 pairs, whatever face was measured, and the conduction offsets on 40, many of them derived from measured gaps. They were 0.91 and 0.93 eV off (root mean square). Half of the valence offsets were within 0.38 eV, but 19 missed by over 1 eV, and the worst by 3.9 eV. Sorted afterwards, those with a face that is said to be made neutral by a partly filled plane, or with a warning of a field, did no better than predicting no change, and those with a gap of over 6 eV were about 1.2 eV off. The work and the dipole are unchecked. About a fifth of the library was added after this comparison: most of its magnets, ordered alloys and semimetals, every crystal of over 24 atoms, and those with Pr, Nd or a noble gas.", "properties": {"valence offset": {"bar": "missed, with a mean error in a change of 0.92 eV, against a bar of 0.35 and 1.76 for predicting no change", "least_change_taken_as_resolved": "0.95 eV"}, "conduction offset": {"bar": "missed, with a mean error in a change of 0.70 eV, against a bar of 0.35 and 1.42 for predicting no change", "least_change_taken_as_resolved": "0.95 eV"}}}, "warnings": ["Only those faces of Zn₃Mo₂O₉ that have small cells were tried, so it may have one of lower energy.", "Nothing tests how far the two crystals would react in time, or whether this interface could be grown. Other faces, endings or oxygen contents can give very different values."], "caution": "Some of these results are doubtful; see the notes after them.", "substrate": {"formula": "ZnSiO3", "space_group": "C2/c", "lattice_lengths_A": [9.714, 9.108, 5.284], "face": "(110)", "cells_in_the_ending": 1, "outer_planes_before_relaxing": "O, ZnO at 0.5 Å, ZnSiO at 1.2 Å, O at 1.9 Å", "on_the_relaxed_bare_face": "each element's outermost atom lies at a depth of 0.0 Å for O, 0.6 Å for Zn and 1.0 Å for Si", "hse06_gap_eV": 5.55, "r2scan_rvv10_gap_without_spin_orbit_coupling_eV": 4.15, "spin_orbit_coupling_included": true, "bare_ionisation_energy_eV": 9.29, "bare_electron_affinity_eV": 3.74}, "film": {"formula": "Zn3Mo2O9", "space_group": "P2_1/m", "lattice_lengths_A": [7.721, 7.091, 8.348], "face": "(10-2)", "cells_in_the_ending": 1, "outer_planes_before_relaxing": "O₃, Zn at 0.4 Å, MoO at 1.1 Å, MoO₅ at 1.7 Å (the cut goes through a plane of ZnO₆, and leaves it partly filled, with O₃)", "on_the_relaxed_bare_face": "each element's outermost atom lies at a depth of 0.0 Å for O, 0.5 Å for Zn and 0.9 Å for Mo", "note": "The lattice lengths are the unstrained crystal's, and the bare levels the strained film's.", "hse06_gap_eV": 4.4, "r2scan_rvv10_gap_without_spin_orbit_coupling_eV": 3.17, "spin_orbit_coupling_included": true, "bare_ionisation_energy_eV": 8.06, "bare_electron_affinity_eV": 3.66}, "fit": "1 cell of Zn₃Mo₂O₉(10-2) on 3 of ZnSiO₃(110), with [010] along [1-12], in 101.9 Å² and 320 atoms; the film is strained by +3.9% and +0.3% in the plane and −2.3% along its normal", "values": {"valence_offset_eV": 0.73, "conduction_offset_eV": -0.42, "work_of_separation_J_per_m2": 0.95, "shortest_distance_across_A": 1.89, "interface_dipole_eV": -0.5, "alignment": "straddling (type I), with the lower conduction edge in Zn₃Mo₂O₉ and the higher valence edge in Zn₃Mo₂O₉"}, "standard_errors": {}, "definitions": {"valence_offset_eV": "The film's valence edge less the substrate's.", "conduction_offset_eV": "The film's conduction edge less the substrate's.", "work_of_separation_J_per_m2": "The energy to part the interface into two relaxed slabs, with the film still strained.", "shortest_distance_across_A": "The shortest distance between an atom of the substrate and one of the film.", "interface_dipole_eV": "How far joining raises the film's levels against the substrate's, from where a common vacuum level puts them."}, "search": ["the learned potential PET-MAD, with D3's dispersion, relaxed 32 placings, and has a work of separation of 0.94 J/m² for this one", "ZnSiO₃ ends, before relaxing and in one cell of its face, in O, ZnO at 0.5 Å, ZnSiO at 1.2 Å, O at 1.9 Å", "Zn₃Mo₂O₉ ends, before relaxing and in one cell of its face, in O₃, Zn at 0.4 Å, MoO at 1.1 Å, MoO₅ at 1.7 Å (the cut goes through a plane of ZnO₆, and leaves it partly filled, with O₃)"], "other_endings": [], "bonding": "shortest distance across 1.89 Å (Zn–O, the film's atom first); contacts within 1.17 times their covalent radii and 0.7 Å of both atoms' shortest: Zn–O 2.9 per nm² at 1.89–2.01 Å, O–Zn 4.9 per nm² at 1.99–2.14 Å, Mo–O 1.0 per nm² at 2.57 Å", "structure": {"cell_A": [[3.541, 6.426, 0.0], [-12.31, 6.426, 0.0], [0.0, 0.0, 53.76]], "symbols": "O Zn O O Si Zn O O O Si Si O O O Zn Si O O Zn O O Zn O O Si Zn O O O Si Si O O O Zn Si O O Zn O O Zn O O Si Zn O O O Si Si O O O Zn Si O O Zn O O Zn O O Si Zn O O O Si Si O O O Zn Si O O Zn O O Zn O O Si Zn O O O Si Si O O O Zn Si O O Zn O O Zn O O Si Zn O O O Si Si O O O Zn Si O O Zn O O Zn O O Si Zn O O O Si Si O O O Zn Si O O Zn O O Zn O O Si Zn O O O Si Si O O O Zn Si O O Zn O O Zn O O Si Zn O O O Si Si O O O Zn Si O O Zn O O O O Zn Mo O Mo O O O O O Zn Zn Zn Zn O O O O O Mo O Mo Zn O O O O O O Zn Mo O Mo O O O O O Zn Zn Zn Zn O O O O O Mo O Mo Zn O O O O O O Zn Mo O Mo O O O O O Zn Zn Zn Zn O O O O O Mo O Mo Zn O O O O O O Zn Mo O Mo O O O O O Zn Zn Zn Zn O O O O O Mo O Mo Zn O O O O O O Zn Mo O Mo O O O O O Zn Zn Zn Zn O O O O O Mo O Mo Zn O O O", "substrate_atoms": 180, "positions_from_the_learned_potential_A": [[-6.69, 11.69, 7.13], [-5.6, 6.94, 7.77], [-6.61, 8.87, 7.63], [-7.29, 6.35, 8.55], [-6.6, 10.44, 8.1], [-2.74, 8.15, 8.8], [-5.31, 10.61, 9.12], [-4.49, 7.51, 9.34], [-7.97, 10.4, 9.11], [-7.48, 5.01, 9.42], [-4.94, 7.82, 10.86], [-6.47, 8.44, 10.83], [-7.59, 5.38, 10.99], [-3.81, 8.9, 11.37], [-9.19, 4.83, 11.83], [-7.58, 8.87, 11.99], [-4.92, 6.61, 11.94], [-7.21, 10.35, 12.49], [-8.29, 12.12, 12.7], [-2.24, 7.7, 13.12], [-8.22, 5.03, 13.62], [-3.91, 7.04, 14.04], [-4.99, 8.81, 14.24], [-10.86, 6.12, 14.71], [-4.68, 10.3, 14.77], [-6.55, 7.89, 14.89], [-6.75, 3.9, 15.49], [-2.83, 7.26, 15.81], [-5.86, 10.69, 15.85], [-7.32, 11.4, 15.86], [-3.14, 7.79, 17.3], [-4.6, 8.5, 17.32], [-7.63, 11.94, 17.35], [-7.24, 8.87, 17.68], [-7.45, 4.87, 18.27], [-5.78, 8.89, 18.39], [-3.14, 6.64, 18.46], [-5.47, 10.38, 18.92], [-10.09, 5.73, 19.13], [-5.78, 7.73, 19.55], [-8.22, 11.49, 20.04], [-2.16, 7.07, 20.46], [-3.24, 8.86, 20.67], [-9.14, 6.14, 21.14], [-6.47, 3.92, 21.2], [-4.8, 7.95, 21.32], [-6.72, 10.27, 21.8], [-6.36, 7.26, 22.16], [-7.64, 4.31, 22.29], [-9.15, 4.96, 22.27], [-6.69, 7.72, 23.67], [-2.83, 8.48, 23.68], [-9.57, 5.42, 23.75], [-5.49, 8.78, 24.05], [-7.6, 11.24, 24.74], [-4.02, 8.8, 24.77], [-6.77, 6.46, 24.67], [-7.19, 3.87, 25.3], [-8.4, 5.54, 25.46], [-3.98, 7.66, 25.88], [0.34, 5.27, 7.13], [-10.88, 6.94, 7.77], [0.41, 2.44, 7.63], [3.28, 6.35, 8.55], [0.43, 4.02, 8.1], [-8.02, 8.15, 8.8], [1.71, 4.19, 9.12], [-9.78, 7.51, 9.34], [-0.94, 3.98, 9.11], [-9.23, 11.44, 9.42], [-10.22, 7.82, 10.86], [0.55, 2.02, 10.83], [-9.34, 11.81, 10.99], [-9.09, 8.9, 11.37], [1.37, 4.83, 11.83], [-0.55, 2.44, 11.99], [-10.2, 6.61, 11.94], [-0.18, 3.92, 12.49], [-1.27, 5.7, 12.7], [-7.53, 7.7, 13.12], [2.35, 5.03, 13.62], [-9.19, 7.04, 14.04], [-10.27, 8.81, 14.24], [-0.29, 6.12, 14.71], [-9.96, 10.3, 14.77], [0.48, 1.47, 14.89], [-8.5, 10.32, 15.49], [-8.11, 7.26, 15.81], [1.17, 4.26, 15.85], [-0.3, 4.98, 15.86], [-8.42, 7.79, 17.3], [-9.89, 8.5, 17.32], [-0.61, 5.51, 17.35], [-0.22, 2.44, 17.68], [-9.19, 11.3, 18.27], [1.25, 2.46, 18.39], [-8.42, 6.64, 18.46], [1.56, 3.95, 18.92], [0.48, 5.73, 19.13], [-11.07, 7.73, 19.55], [-1.19, 5.06, 20.04], [-7.45, 7.07, 20.46], [-8.57, 8.83, 20.64], [1.47, 6.14, 21.12], [-8.22, 10.31, 21.17], [-10.1, 7.91, 21.34], [0.31, 3.89, 21.86], [-11.69, 7.38, 22.25], [-9.36, 10.72, 22.29], [1.46, 4.98, 22.26], [0.35, 1.35, 23.8], [-8.15, 8.46, 23.71], [1.05, 5.47, 23.73], [-10.74, 8.74, 24.28], [-0.55, 4.8, 24.6], [-9.24, 8.64, 24.94], [-12.17, 6.47, 24.75], [-8.79, 9.99, 25.72], [1.94, 6.03, 25.41], [-9.18, 7.35, 25.88], [-4.95, 5.27, 7.13], [-0.32, 6.94, 7.77], [-1.33, 8.87, 7.63], [-2.0, 6.35, 8.55], [-4.85, 4.02, 8.1], [-0.99, 1.72, 8.8], [-3.57, 4.19, 9.12], [0.79, 7.51, 9.34], [-6.23, 3.98, 9.11], [-2.2, 5.01, 9.42], [0.34, 7.82, 10.86], [-1.19, 8.44, 10.83], [-2.31, 5.38, 10.99], [-2.07, 2.47, 11.37], [-3.91, 4.83, 11.83], [-2.3, 8.87, 11.99], [0.37, 6.61, 11.94], [-5.47, 3.92, 12.49], [-6.55, 5.7, 12.7], [-0.5, 1.28, 13.12], [-2.93, 5.03, 13.62], [1.38, 7.04, 14.04], [-3.25, 2.39, 14.24], [-5.57, 6.12, 14.71], [-2.94, 3.88, 14.77], [-1.27, 7.89, 14.89], [-1.47, 3.9, 15.49], [-1.08, 0.83, 15.81], [-4.11, 4.26, 15.85], [-5.58, 4.98, 15.86], [-1.39, 1.36, 17.3], [-2.86, 2.08, 17.32], [-5.89, 5.51, 17.35], [-1.96, 8.87, 17.68], [-2.16, 4.87, 18.27], [-4.03, 2.46, 18.39], [2.14, 6.64, 18.46], [-3.72, 3.95, 18.92], [-4.81, 5.73, 19.13], [-0.5, 7.73, 19.55], [-6.47, 5.06, 20.04], [-0.42, 0.64, 20.46], [-1.51, 2.42, 20.66], [-3.8, 6.17, 21.2], [-1.18, 3.9, 21.19], [0.5, 7.93, 21.3], [-5.02, 3.97, 21.95], [-1.04, 7.3, 22.2], [-2.33, 4.28, 22.3], [-3.8, 5.0, 22.34], [-1.36, 7.76, 23.71], [-1.05, 2.22, 23.92], [-4.12, 5.43, 23.87], [-3.73, 2.38, 24.18], [-5.83, 4.82, 24.39], [-2.3, 2.51, 24.96], [-1.41, 6.55, 24.77], [-2.12, 4.04, 25.46], [-3.04, 5.95, 25.66], [-2.19, 1.39, 26.14], [-9.1, 5.42, 46.63], [0.36, 2.04, 46.61], [2.48, 5.82, 46.5], [1.1, 3.7, 46.02], [-0.75, 0.91, 45.72], [-2.3, 1.74, 45.54], [-8.45, 5.07, 45.12], [-0.21, 4.86, 45.34], [-9.63, 9.75, 45.06], [-5.2, 3.33, 44.87], [-6.87, 6.0, 44.96], [-4.81, 9.66, 44.96], [-6.01, 7.93, 44.56], [-3.05, 8.54, 44.43], [-4.92, 5.14, 44.44], [-3.6, 2.47, 44.35], [-2.79, 4.58, 44.11], [-1.45, 7.12, 44.11], [-4.39, 7.04, 44.16], [-0.07, 0.64, 44.1], [-9.61, 5.67, 43.92], [-1.22, 5.37, 43.98], [-7.44, 8.65, 43.61], [-9.01, 9.45, 43.45], [-11.08, 6.38, 42.88], [-2.71, 2.02, 42.65], [-10.15, 8.42, 42.57], [-8.79, 10.97, 42.58], [-5.36, 5.08, 42.4], [-3.23, 8.89, 42.38], [-0.4, 4.96, 42.47], [-4.4, 7.05, 42.2], [-6.52, 4.03, 41.57], [-8.07, 4.85, 41.52], [-2.03, 1.68, 41.08], [-5.81, 7.77, 41.08], [-3.07, 6.31, 41.04], [-10.99, 6.34, 40.92], [-0.45, 2.49, 40.87], [1.69, 6.36, 40.85], [0.36, 4.54, 40.72], [-8.89, 11.45, 40.5], [-10.66, 8.24, 40.5], [-9.37, 5.51, 40.26], [-8.56, 7.56, 40.12], [-7.16, 10.11, 40.14], [1.98, 3.71, 40.07], [-5.95, 3.74, 39.95], [-3.2, 2.29, 39.9], [-6.98, 8.37, 39.91], [-0.95, 5.25, 39.45], [-2.52, 6.04, 39.39], [-4.59, 3.01, 38.78], [-8.51, 5.03, 38.62], [-3.69, 5.03, 38.52], [-2.29, 7.58, 38.52], [-11.13, 8.06, 38.41], [-9.0, 11.94, 38.41], [-6.32, 8.06, 38.31], [-10.24, 10.07, 38.15], [0.0, 0.61, 37.54], [-1.57, 1.4, 37.48], [-7.85, 4.72, 37.02], [0.69, 4.37, 37.02], [-8.88, 9.35, 36.98], [-4.49, 2.94, 36.86], [-6.27, 5.53, 36.81], [-4.12, 9.4, 36.79], [-5.45, 7.57, 36.66], [-2.4, 8.06, 36.44], [-4.16, 4.84, 36.43], [-2.88, 2.12, 36.2], [-2.06, 4.16, 36.06], [-0.67, 6.72, 36.08], [-3.83, 6.75, 36.01], [-11.76, 6.77, 35.89], [-9.01, 5.32, 35.84], [-0.48, 4.98, 35.85], [-6.76, 8.28, 35.39], [-8.33, 9.08, 35.33], [-10.4, 6.04, 34.72], [-2.01, 1.64, 34.56], [-9.51, 8.06, 34.46], [-8.1, 10.61, 34.46], [-4.63, 4.67, 34.35], [-2.5, 8.54, 34.35], [0.18, 4.67, 34.25], [-3.74, 6.68, 34.09], [-5.81, 3.65, 33.48], [-7.38, 4.43, 33.42], [-1.35, 1.33, 32.96], [-5.12, 7.41, 32.96], [-2.38, 5.96, 32.92], [-10.31, 5.98, 32.8], [0.23, 2.14, 32.74], [2.37, 6.01, 32.73], [1.04, 4.18, 32.6], [-8.21, 11.09, 32.38], [-9.98, 7.88, 32.37], [-8.69, 5.15, 32.14], [-7.87, 7.2, 32.0], [-6.48, 9.76, 32.02], [-9.65, 9.78, 31.95], [-5.26, 3.38, 31.83], [-2.51, 1.93, 31.78], [-6.28, 7.99, 31.76], [-0.25, 4.95, 31.33], [-1.84, 5.71, 31.29], [-3.94, 2.6, 30.67], [-7.68, 4.76, 30.5], [-2.99, 4.63, 30.48], [-1.74, 7.3, 30.48], [-10.61, 7.76, 30.36], [-8.41, 11.56, 30.28], [-5.67, 7.66, 30.17], [-9.51, 9.73, 30.03], [-11.74, 6.71, 29.48], [-1.01, 1.02, 29.19], [-7.18, 4.48, 28.85], [1.33, 4.08, 29.01], [-6.18, 10.26, 28.87], [-3.96, 2.64, 28.71], [-5.53, 5.03, 28.7], [-3.51, 9.13, 28.44], [-4.59, 7.51, 27.78], [-1.88, 7.69, 28.47], [-3.56, 4.56, 28.54], [-2.35, 1.8, 28.03], [-1.38, 3.73, 28.16], [-0.2, 6.4, 28.35], [-3.08, 6.24, 27.78], [-10.97, 6.46, 27.93], [-8.02, 5.63, 27.75], [0.08, 4.7, 27.97], [-6.34, 8.11, 27.22], [-7.07, 9.67, 27.55], [-9.12, 7.26, 27.78], [-8.65, 9.03, 28.44], [-6.42, 10.79, 26.28], [0.71, 4.73, 26.28]], "relaxed_positions_A": [[-6.69, 11.69, 7.13], [-5.6, 6.94, 7.77], [-6.61, 8.87, 7.63], [-7.29, 6.35, 8.55], [-6.6, 10.44, 8.1], [-2.74, 8.15, 8.8], [-5.31, 10.61, 9.12], [-4.49, 7.51, 9.34], [-7.97, 10.4, 9.11], [-7.48, 5.01, 9.42], [-4.94, 7.82, 10.86], [-6.47, 8.44, 10.83], [-7.59, 5.38, 10.99], [-3.81, 8.9, 11.37], [-9.19, 4.83, 11.83], [-7.58, 8.87, 11.99], [-4.92, 6.61, 11.94], [-7.21, 10.35, 12.49], [-8.29, 12.12, 12.7], [-2.24, 7.7, 13.12], [-8.22, 5.03, 13.62], [-3.91, 7.04, 14.04], [-4.99, 8.81, 14.24], [-10.86, 6.12, 14.71], [-4.68, 10.3, 14.77], [-6.55, 7.89, 14.89], [-6.75, 3.9, 15.49], [-2.83, 7.26, 15.81], [-5.86, 10.69, 15.85], [-7.32, 11.4, 15.86], [-3.14, 7.79, 17.3], [-4.6, 8.5, 17.32], [-7.63, 11.94, 17.35], [-7.24, 8.87, 17.68], [-7.45, 4.87, 18.27], [-5.78, 8.89, 18.39], [-3.14, 6.64, 18.46], [-5.47, 10.38, 18.92], [-10.09, 5.73, 19.13], [-5.78, 7.73, 19.55], [-8.22, 11.49, 20.04], [-2.16, 7.07, 20.46], [-3.23, 8.86, 20.68], [-9.13, 6.15, 21.15], [-6.47, 3.92, 21.21], [-4.8, 7.95, 21.31], [-6.71, 10.27, 21.81], [-6.36, 7.27, 22.16], [-7.64, 4.31, 22.29], [-9.15, 4.96, 22.27], [-6.69, 7.73, 23.68], [-2.84, 8.49, 23.68], [-9.56, 5.42, 23.76], [-5.5, 8.79, 24.06], [-7.6, 11.25, 24.74], [-4.03, 8.81, 24.78], [-6.77, 6.47, 24.68], [-7.2, 3.88, 25.31], [-8.4, 5.55, 25.46], [-3.97, 7.67, 25.88], [0.34, 5.27, 7.13], [-10.88, 6.94, 7.77], [0.41, 2.44, 7.63], [3.28, 6.35, 8.55], [0.43, 4.02, 8.1], [-8.02, 8.15, 8.8], [1.71, 4.19, 9.12], [-9.78, 7.51, 9.34], [-0.94, 3.98, 9.11], [-9.23, 11.44, 9.42], [-10.22, 7.82, 10.86], [0.55, 2.02, 10.83], [-9.34, 11.81, 10.99], [-9.09, 8.9, 11.37], [1.37, 4.83, 11.83], [-0.55, 2.44, 11.99], [-10.2, 6.61, 11.94], [-0.18, 3.92, 12.49], [-1.27, 5.7, 12.7], [-7.53, 7.7, 13.12], [2.35, 5.03, 13.62], [-9.19, 7.04, 14.04], [-10.27, 8.81, 14.24], [-0.29, 6.12, 14.71], [-9.96, 10.3, 14.77], [0.48, 1.47, 14.89], [-8.5, 10.32, 15.49], [-8.11, 7.26, 15.81], [1.17, 4.26, 15.85], [-0.3, 4.98, 15.86], [-8.42, 7.79, 17.3], [-9.89, 8.5, 17.32], [-0.61, 5.51, 17.35], [-0.22, 2.44, 17.68], [-9.19, 11.3, 18.27], [1.25, 2.46, 18.39], [-8.42, 6.64, 18.46], [1.56, 3.95, 18.92], [0.48, 5.73, 19.13], [-11.07, 7.73, 19.55], [-1.19, 5.06, 20.04], [-7.45, 7.07, 20.46], [-8.57, 8.83, 20.65], [1.47, 6.14, 21.12], [-8.22, 10.31, 21.18], [-10.1, 7.92, 21.34], [0.31, 3.89, 21.86], [-11.69, 7.38, 22.25], [-9.36, 10.72, 22.29], [1.46, 4.98, 22.25], [0.34, 1.36, 23.79], [-8.16, 8.47, 23.7], [1.05, 5.48, 23.73], [-10.75, 8.75, 24.28], [-0.55, 4.81, 24.59], [-9.24, 8.66, 24.93], [-12.17, 6.48, 24.75], [-8.81, 10.01, 25.71], [1.94, 6.03, 25.41], [-9.19, 7.36, 25.88], [-4.95, 5.27, 7.13], [-0.32, 6.94, 7.77], [-1.33, 8.87, 7.63], [-2.0, 6.35, 8.55], [-4.85, 4.02, 8.1], [-0.99, 1.72, 8.8], [-3.57, 4.19, 9.12], [0.79, 7.51, 9.34], [-6.23, 3.98, 9.11], [-2.2, 5.01, 9.42], [0.34, 7.82, 10.86], [-1.19, 8.44, 10.83], [-2.31, 5.38, 10.99], [-2.07, 2.47, 11.37], [-3.91, 4.83, 11.83], [-2.3, 8.87, 11.99], [0.37, 6.61, 11.94], [-5.47, 3.92, 12.49], [-6.55, 5.7, 12.7], [-0.5, 1.28, 13.12], [-2.93, 5.03, 13.62], [1.38, 7.04, 14.04], [-3.25, 2.39, 14.24], [-5.57, 6.12, 14.71], [-2.94, 3.88, 14.77], [-1.27, 7.89, 14.89], [-1.47, 3.9, 15.49], [-1.08, 0.83, 15.81], [-4.11, 4.26, 15.85], [-5.58, 4.98, 15.86], [-1.39, 1.36, 17.3], [-2.86, 2.08, 17.32], [-5.89, 5.51, 17.35], [-1.96, 8.87, 17.68], [-2.16, 4.87, 18.27], [-4.03, 2.46, 18.39], [2.14, 6.64, 18.46], [-3.72, 3.95, 18.92], [-4.81, 5.73, 19.13], [-0.5, 7.73, 19.55], [-6.47, 5.06, 20.04], [-0.42, 0.64, 20.46], [-1.51, 2.42, 20.67], [-3.79, 6.17, 21.21], [-1.18, 3.9, 21.19], [0.49, 7.93, 21.29], [-5.01, 3.96, 21.95], [-1.04, 7.31, 22.2], [-2.32, 4.29, 22.31], [-3.8, 5.0, 22.34], [-1.37, 7.77, 23.71], [-1.06, 2.22, 23.91], [-4.12, 5.43, 23.88], [-3.74, 2.39, 24.19], [-5.84, 4.83, 24.37], [-2.31, 2.52, 24.96], [-1.41, 6.56, 24.78], [-2.12, 4.04, 25.46], [-3.04, 5.95, 25.65], [-2.19, 1.39, 26.14], [-9.1, 5.42, 46.63], [0.37, 2.04, 46.61], [2.48, 5.82, 46.5], [1.1, 3.7, 46.02], [-0.74, 0.92, 45.72], [-2.29, 1.74, 45.53], [-8.45, 5.07, 45.11], [-0.2, 4.86, 45.34], [-9.63, 9.76, 45.06], [-5.19, 3.33, 44.87], [-6.87, 6.0, 44.96], [-4.81, 9.66, 44.95], [-6.01, 7.93, 44.56], [-3.04, 8.54, 44.43], [-4.92, 5.14, 44.44], [-3.6, 2.47, 44.35], [-2.79, 4.58, 44.11], [-1.44, 7.12, 44.11], [-4.38, 7.04, 44.15], [-0.06, 0.64, 44.1], [-9.61, 5.67, 43.92], [-1.21, 5.37, 43.98], [-7.44, 8.65, 43.61], [-9.01, 9.45, 43.45], [-11.08, 6.38, 42.88], [-2.7, 2.02, 42.65], [-10.14, 8.42, 42.57], [-8.78, 10.97, 42.57], [-5.35, 5.08, 42.4], [-3.23, 8.89, 42.38], [-0.4, 4.96, 42.47], [-4.4, 7.05, 42.2], [-6.52, 4.03, 41.57], [-8.07, 4.85, 41.52], [-2.03, 1.69, 41.07], [-5.81, 7.77, 41.08], [-3.06, 6.31, 41.04], [-10.99, 6.34, 40.92], [-0.45, 2.49, 40.86], [1.69, 6.37, 40.85], [0.36, 4.54, 40.72], [-8.89, 11.45, 40.5], [-10.66, 8.24, 40.49], [-9.37, 5.51, 40.26], [-8.55, 7.56, 40.12], [-7.16, 10.11, 40.14], [1.98, 3.71, 40.07], [-5.95, 3.74, 39.95], [-3.2, 2.29, 39.9], [-6.98, 8.37, 39.91], [-0.95, 5.25, 39.45], [-2.51, 6.05, 39.39], [-4.59, 3.01, 38.78], [-8.5, 5.03, 38.61], [-3.69, 5.03, 38.52], [-2.29, 7.58, 38.52], [-11.13, 8.06, 38.41], [-8.99, 11.94, 38.41], [-6.31, 8.06, 38.31], [-10.24, 10.07, 38.15], [0.0, 0.61, 37.54], [-1.57, 1.4, 37.47], [-7.84, 4.72, 37.01], [0.69, 4.38, 37.02], [-8.88, 9.35, 36.98], [-4.49, 2.94, 36.86], [-6.26, 5.53, 36.8], [-4.12, 9.4, 36.78], [-5.45, 7.57, 36.66], [-2.39, 8.06, 36.44], [-4.16, 4.84, 36.43], [-2.87, 2.12, 36.2], [-2.06, 4.16, 36.06], [-0.66, 6.72, 36.08], [-3.83, 6.75, 36.01], [-11.76, 6.77, 35.88], [-9.01, 5.32, 35.84], [-0.48, 4.98, 35.85], [-6.76, 8.28, 35.39], [-8.33, 9.08, 35.33], [-10.4, 6.04, 34.72], [-2.0, 1.64, 34.55], [-9.5, 8.06, 34.46], [-8.1, 10.61, 34.46], [-4.63, 4.67, 34.35], [-2.49, 8.55, 34.35], [0.18, 4.67, 34.25], [-3.74, 6.68, 34.08], [-5.81, 3.65, 33.48], [-7.38, 4.44, 33.41], [-1.35, 1.33, 32.95], [-5.12, 7.41, 32.96], [-2.38, 5.96, 32.92], [-10.3, 5.98, 32.8], [0.23, 2.14, 32.74], [2.38, 6.01, 32.72], [1.05, 4.18, 32.6], [-8.21, 11.1, 32.37], [-9.97, 7.88, 32.37], [-8.69, 5.15, 32.14], [-7.87, 7.2, 32.0], [-6.48, 9.76, 32.02], [-9.64, 9.78, 31.95], [-5.26, 3.38, 31.82], [-2.5, 1.93, 31.77], [-6.27, 8.0, 31.75], [-0.24, 4.95, 31.32], [-1.83, 5.71, 31.29], [-3.94, 2.6, 30.67], [-7.68, 4.76, 30.51], [-2.99, 4.63, 30.48], [-1.75, 7.3, 30.48], [-10.62, 7.76, 30.36], [-8.39, 11.56, 30.28], [-5.66, 7.66, 30.17], [-9.51, 9.73, 30.03], [-11.74, 6.7, 29.47], [-1.01, 1.0, 29.19], [-7.2, 4.48, 28.85], [1.35, 4.1, 29.0], [-6.14, 10.24, 28.88], [-3.96, 2.64, 28.71], [-5.54, 5.02, 28.71], [-3.52, 9.12, 28.45], [-4.6, 7.51, 27.79], [-1.89, 7.69, 28.47], [-3.57, 4.56, 28.54], [-2.35, 1.79, 28.03], [-1.36, 3.72, 28.17], [-0.2, 6.4, 28.36], [-3.09, 6.24, 27.78], [-10.97, 6.45, 27.92], [-8.02, 5.64, 27.75], [0.09, 4.7, 27.97], [-6.35, 8.1, 27.22], [-7.06, 9.66, 27.56], [-9.13, 7.27, 27.77], [-8.64, 9.03, 28.45], [-6.42, 10.78, 26.29], [0.71, 4.72, 26.28]], "largest_force_eV_per_A": 0.038}, "notes_on_the_results": {"warnings": ["Zn₃Mo₂O₉'s bare levels, and so the dipole, are those of its partly filled plane, and may be far from a real surface's. So may the line-up, where the crystals hardly bond.", "The joined cell has rearranged, moving an atom of O in Zn₃Mo₂O₉ by 2.5 Å, and another search could end elsewhere."]}, "run_times": ["structure search with the learned potential PET-MAD and D3 (320 atoms): 2,110 s on 16 vCPUs (AMD EPYC).", "r²SCAN+rVV10 potentials and edges of a bulk crystal in our DFT code, 2 runs (20 to 28 atoms): 7 to 9 s each on 16 vCPUs (AMD EPYC).", "HSE06 band edges of a bulk crystal in our DFT code (20 atoms): 13 s on 16 vCPUs (AMD EPYC).", "HSE06 band edges of a bulk crystal in our DFT code (28 atoms): 12 s on 60 vCPUs (AMD EPYC).", "r²SCAN+rVV10 relaxation of a slab in our DFT code, 3 runs (140 to 320 atoms): 95 to 805 s each on 16 vCPUs (Intel Xeon).", "r²SCAN+rVV10 single point of a slab in our DFT code (320 atoms): 354 s on 60 vCPUs (AMD EPYC).", "r²SCAN+rVV10 single point of a slab in our DFT code, 2 runs (140 to 180 atoms): 164 to 190 s each on 16 vCPUs (Intel Xeon)."]}